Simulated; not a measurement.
{"series": "Pairs of S on a site of O with a defect on a site of O in β-Ga2O3, at the charge 0", "what_changes": "the partner", "about": "These values are gathered from the members' own records, and the series may have further members that aren't given here. A pair of members is compared in the methods that have both. The methods disagree on it if two put it in opposite orders, each by more than any stated margin, and it's otherwise too close to tell if one is within that margin. Signs are counted likewise. A percentage is null where the mean size is within the margin. Agreement between methods doesn't show that they're right.", "quantities": [{"quantity": "the relaxation volume, in Å³", "methods_and_checks": ["Plane-wave PAW DFT, from supercells' stresses, with each method on its own lattice. Against measurements, and as a share of their mean size, HSE06 missed the volumes of 12 dopants in Si, Ge, GaAs and diamond by 20% on average, the pressure shifts of 16 levels in Si, Ge, GaAs and InP by 19%, and the traceless dipoles of 6 defects in Si and diamond by 26%, with every clear sign right. Most of those levels' shifts are largely the band's own. No other host was checked, and so no oxide or nitride."], "members": [{"member": "C on a site of O", "HSE06": 15.7, "DD-r²SCAN": 15.6, "r²SCAN": 15.7}, {"member": "S on a site of O", "note": "In the search this pair lay above its separated parts at every Fermi level, so it isn't bound, and would last only while they can't move.", "HSE06": 22.0, "DD-r²SCAN": 22.1, "r²SCAN": 22.5}, {"member": "a vacancy of O", "HSE06": 6.9, "DD-r²SCAN": 6.8, "r²SCAN": 6.9}], "agreement": {"margin": 0.7, "all methods": {"on_each_member's_sign": {"agree": 3, "disagree": 0}, "on_each_pair's_order": {"agree": 3, "disagree": 0}}, "DD-r²SCAN against HSE06": {"on_each_member's_sign": {"agree": 3, "disagree": 0}, "on_each_pair's_order": {"agree": 3, "disagree": 0}, "mean_difference": -0.0333, "mean_absolute_difference_as_percent_of_the_mean_size": 0.7, "mean_absolute_difference_in_changes_between_members_as_percent_of_their_mean_size": 1.3}, "r²SCAN against HSE06": {"on_each_member's_sign": {"agree": 3, "disagree": 0}, "on_each_pair's_order": {"agree": 3, "disagree": 0}, "mean_difference": 0.167, "mean_absolute_difference_as_percent_of_the_mean_size": 1.1, "mean_absolute_difference_in_changes_between_members_as_percent_of_their_mean_size": 3.3}}}]}